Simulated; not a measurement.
{"property": "energy of slip along a plane", "host": "ZnSe", "host_structure": "zinc-blende", "slip": "slip by 1/6[1 1 -2] on (1 1 1), in the glide set", "condition": "−2% of biaxial strain", "series": ["The slip by 1/6[1 1 -2] on (1 1 1), in the glide set in zinc-blende ZnSe, by biaxial strain"], "definition": "It's the generalised stacking-fault energy: the excess over the perfect crystal, for each unit of area, as the crystal above a plane slips on that below. Its highest value is the unstable fault energy, and isn't a dislocation's Peierls barrier. On the straight path the atoms and the cell relax only along the normal. No atom relaxes along the vector, and the plane keeps its smallest cell, so a lower route may exist. The strain lies in the fault's plane, and the crystal is free along the normal.", "method": "r²SCAN, with plane waves and PAW, in a leaning periodic cell of 14 atoms with no vacuum, and one slip plane in its 23 Å. The learned potential PET-MAD mapped 99 shifts, up to 0.8 Å to either side of the straight path, in the unstrained neutral crystal. It found no route over 4% lower, and r²SCAN's top fell by under 2% when it was shaken and freed sideways. The plane waves faded out smoothly about a cutoff of 450 eV, with Gaussian smearing of 0.05 eV, and energies are taken to zero width. It was relaxed on 7×7×1 (generalised) k-points, and its energy is on 12×12×1 (generalised). The DFT code's search for lower electronic states ran on each final structure, and included magnetic ones. HSE06, PBEsol and LDA repeated the highest points and the end as single points on r²SCAN's structures, at 300, 300 and 300 eV. The structures were scaled by 0.994 for PBEsol and 0.983 for LDA, which brings the pure host to that functional's own volume. HSE06 took the coarser mesh, and its energies add r²SCAN's change from that to the finer one. There is no spin–orbit coupling, and no vibration or temperature. Neighbours are listed out to 2.99 Å, or to 1.22 times the nearest one's distance if that is more.", "known_errors": "The energy of slip hasn't been checked against measurements. Cells half as long again moved six curves' tops by 0.3% on average. A search on a wider grid, with about four times the points, found no lower unbroken path for any of 20 curves drawn at random. The effect of strain or of carriers hasn't been checked against measurements.", "geometry_r2SCAN": {"vector_in_the_printed_cells_ang": [1.963, 1.134, 0.0], "its_length_ang": 2.267, "gap_between_the_atomic_planes_ang": 0.867}, "straight_path": {"highest_energy_mJ_per_m2": {"r2SCAN": 781, "HSE06": 772, "PBEsol": 811, "LDA": 884}, "agreement": "The methods agree on the sign. They span 112, or 14% of their mean size.", "its_share_of_the_vector": 0.5, "steepest_slope_r2SCAN_GPa": 11.54, "curve_r2SCAN": {"share_of_the_vector": [0.1, 0.2, 0.3, 0.4, 0.5, 0.6, 0.7, 0.8, 0.9, 1.0], "energy_mJ_per_m2": [141, 396, 610, 738, 781, 740, 613, 402, 152, 13.2], "restoring_stress_GPa": [10.38, 10.97, 7.65, 3.73, 0.03, -3.65, -7.54, -10.81, -10.22, 0.0], "expansion_along_the_normal_ang": [0.05, 0.13, 0.2, 0.25, 0.26, 0.25, 0.2, 0.13, 0.06, 0.02], "gap_on_the_mesh_eV": [2.25, 1.97, 1.74, 1.61, 1.57, 1.61, 1.75, 1.98, 2.25, 2.39], "shortest_distance_across_the_plane_ang": ["Se–Zn 2.35", "Se–Zn 2.32", "Se–Zn 2.30", "Se–Zn 2.30", "Se–Zn 2.29", "Se–Zn 2.30", "Se–Zn 2.30", "Se–Zn 2.32", "Se–Zn 2.35", "Se–Zn 2.43"]}, "at_the_highest_point_r2SCAN": {"on_the_coarser_mesh_mJ_per_m2": 784, "nearest_inequivalent_atoms": [{"element": "Se", "height_ang": -3.89, "neighbours_ang": "3 Zn at 2.429, 1 Zn at 2.435", "bader_charge_e": -0.83}, {"element": "Zn", "height_ang": -3.02, "neighbours_ang": "1 Se at 2.424, 3 Se at 2.429", "bader_charge_e": 0.85}, {"element": "Se", "height_ang": -0.59, "neighbours_ang": "2 Zn at 2.295, 1 Zn at 2.424", "bader_charge_e": -0.85}, {"element": "Zn", "height_ang": 0.59, "neighbours_ang": "2 Se at 2.295, 1 Se at 2.409", "bader_charge_e": 0.82}, {"element": "Se", "height_ang": 3.0, "neighbours_ang": "1 Zn at 2.409, 3 Zn at 2.431", "bader_charge_e": -0.83}, {"element": "Zn", "height_ang": 3.88, "neighbours_ang": "3 Se at 2.431, 1 Se at 2.436", "bader_charge_e": 0.84}], "cell_ang": [[3.927, 0.0, 0.0], [1.963, 3.401, 0.0], [-0.982, 1.7, 23.461]], "atoms_ang": ["Zn 1.963 1.134 0.392", "Se 1.963 1.134 2.827", "Zn 3.927 2.267 3.706", "Se 3.927 2.267 6.141", "Zn 1.963 3.401 7.013", "Se 1.963 3.401 9.437", "Zn 2.945 1.700 10.625", "Se 2.945 1.700 13.034", "Zn 0.982 2.834 13.911", "Se 0.982 2.834 16.347", "Zn 2.945 3.967 17.225", "Se 2.945 3.967 19.661", "Zn 2.945 1.700 20.539", "Se 2.945 1.700 22.974"]}}, "energy_at_the_straight_path's_end_mJ_per_m2": {"r2SCAN": 13.2, "HSE06": 7.8, "PBEsol": 13.2, "LDA": 14.8}, "perfect_crystal_r2SCAN": {"space_group": "F-43m (216)", "unstrained_cell_to_which_the_indices_refer": {"a_ang": 5.667, "b_ang": 5.667, "c_ang": 5.667, "alpha": 90.0, "beta": 90.0, "gamma": 90.0}, "bulk_modulus_at_fixed_shape_and_sites_GPa": 65, "unstrained_gap_eV": 1.88, "stress_xx_yy_zz_GPa_tension_positive": [-2.8, -2.8, 0.0], "atoms": [{"element": "Zn", "neighbours_ang": "3 Se at 2.427, 1 Se at 2.447", "bader_charge_e": 0.83}, {"element": "Se", "neighbours_ang": "3 Zn at 2.427, 1 Zn at 2.447", "bader_charge_e": -0.83}]}, "run_times": ["r²SCAN relaxation of the perfect crystal, in the DFT code (2 atoms): 9 s on 8 vCPUs (AMD EPYC).", "a search of paths of slip on the learned potential PET-MAD (8 atoms): 20 s on 16 vCPUs (AMD EPYC).", "r²SCAN single points of the perfect crystal, in the DFT code (14 atoms): 96 s on 8 vCPUs (Intel Xeon).", "r²SCAN relaxations and single points along a slip, in the DFT code, 2 runs (14 atoms): 61 to 646 s each on 16 vCPUs (AMD EPYC, Intel Xeon 6975P-C).", "HSE06 single points on r²SCAN's structures, in the DFT code (14 atoms): 277 s on 16 vCPUs (Intel Xeon 6975P-C).", "PBEsol search for the perfect crystal's volume, in the DFT code (2 atoms): 4 s on 8 vCPUs (AMD EPYC).", "PBEsol single points on r²SCAN's structures, in the DFT code (14 atoms): 70 s on 16 vCPUs (AMD EPYC 9755).", "LDA search for the perfect crystal's volume, in the DFT code (2 atoms): 4 s on 8 vCPUs (AMD EPYC).", "LDA single points on r²SCAN's structures, in the DFT code (14 atoms): 72 s on 16 vCPUs (AMD EPYC 9755)."]}